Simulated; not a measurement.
{"material": "P4/mbm Hf₃Ge₂(100) on P4₂/mnm SnO₂(100)", "family": "metals on semiconductors and insulators", "design": {"substrate": "SnO2", "film": "Hf3Ge2", "fit": 1}, "method": "One abrupt interface between two stoichiometric slabs in vacuum, at 0 K, with the film strained to the substrate. Indices are on the axes of each space group's standard setting. Each crystal was relaxed beforehand in r²SCAN+rVV10 in VASP. The learned potential PET-MAD ranked its faces and endings, and with D3 chose the arrangement, and but for magnetic metals and some other magnets set the film's thinning and inner displacements and each slab's far face, which DFT holds as they are. r²SCAN+rVV10 in our DFT code (PAW, 480 eV, dipole correction) relaxed up to 6 Å on each side of the interface, and the same atoms of each slab alone, for up to three pairs of endings. The values are those of the pair with the highest work of separation less the cost of its two cuts, which is the potential's less what the bare slabs gain in DFT. Band edges are those of the unstrained bulk crystals in HSE06, plus any spin–orbit shift from r²SCAN in VASP, lined up by the atoms' potentials in each slab's middle, and followed to the interface along any field there.", "check_against_measurements": {"summary": "The barriers were compared with published measurements on 249 pairs, whatever face was measured and with a pair's two barriers related by its measured gap, and were 0.45 eV off for electrons and 0.53 for holes (root mean square), with the largest misses on wide gaps. Their differences between two substrates under one metal beat predicting none, though for electrons only narrowly without the gaps of over 5 eV, but those between two metals on one substrate didn't: they were 0.44 eV off against 0.38, though 70% of those measured at 0.2 eV or more had the right sign. The works were compared with those of 62 pairs, mostly from liquid drops on ceramics or glass and then raised by 28% (the median by which the solid metals' calculated surface energies exceed their liquids' measured surface tensions), and were 0.76 J/m² too high on average, most of all on nitrides, SiC and diamond, and their differences were worse than predicting none (1.04 against 0.54 J/m²). The dipole is unchecked. Where two metals' barriers were calculated to differ by 0.65 eV or more, the measured difference was typically a third of that, so a ranking of metals is the calculation's, and may not hold in real contacts. The 25 electron barriers that were calculated at 0.6 eV or less, with 1.5 eV or more for holes, were 0.5 eV too low on average. About a fifth of the library was added after this comparison: most of its magnets, ordered alloys and semimetals, every crystal of over 24 atoms, and those with Pr, Nd or a noble gas. Eleven electron barriers with those metals, seven of them Cr's, were then 0.77 eV off, or 0.43 without Cr on BN, which was 2.2 eV too low. Three more were stopped unfinished.", "properties": {"electron barrier": {"bar": "missed, with an error in a change of substrate of 0.63 eV, against a bar of 0.40 and 1.31 for predicting no change", "least_change_taken_as_resolved": "0.65 eV"}, "hole barrier": {"bar": "missed, with an error in a change of substrate of 0.80 eV, against a bar of 0.40 and 1.71 for predicting no change", "least_change_taken_as_resolved": "0.8 eV"}}, "failed": {"a barrier's change between two metals on one substrate": "an error of 0.44 eV, against a bar of 0.40 and 0.38 for predicting no change", "work of separation": "an error in a change of 1.04 J/m², against a bar of 0.45 and 0.54 for predicting no change"}}, "known_limit": "Against measurements of liquid metals on crystals with a gap, this method's works of separation did worse than predicting no change. They are those of ideal, clean faces, and can be many times the measured ones, above all on diamond, SiC and nitrides.", "warnings": ["Nothing tests how far the two crystals would react in time, or whether this interface could be grown. Other faces, endings or oxygen contents can give very different values."], "caution": "Some of these results are doubtful; see the notes after them.", "substrate": {"formula": "SnO2", "space_group": "P4_2/mnm", "lattice_lengths_A": [4.752, 4.752, 3.205], "face": "(100)", "cells_in_the_ending": 1, "outer_planes_before_relaxing": "O, Sn at 0.9 Å, O at 1.8 Å, O at 2.4 Å", "on_the_relaxed_bare_face": "each element's outermost atom lies at a depth of 0.0 Å for O and 1.0 Å for Sn", "hse06_gap_eV": 2.85, "r2scan_rvv10_gap_without_spin_orbit_coupling_eV": 1.75, "spin_orbit_coupling_included": true, "bare_ionisation_energy_eV": 9.28, "bare_electron_affinity_eV": 6.43}, "film": {"formula": "Hf3Ge2", "space_group": "P4/mbm", "lattice_lengths_A": [7.088, 7.088, 3.684], "face": "(100)", "cells_in_the_ending": 1, "outer_planes_before_relaxing": "Hf, HfGe at 1.1 Å, HfGe at 2.5 Å", "on_the_relaxed_bare_face": "each element's outermost atom lies at a depth of 0.0 Å for Hf and 0.7 Å for Ge", "note": "The lattice lengths are the unstrained crystal's, and the bare levels the strained film's.", "bare_work_function_eV": 3.48}, "fit": "3 cells of Hf₃Ge₂(100) on 5 of SnO₂(100), with [01-1] along [012], in 76.1 Å² and 180 atoms; the film is strained by +0.2% and −3.0% in the plane and +1.3% along its normal", "values": {"electron_barrier_eV": -0.43, "hole_barrier_eV": 3.28, "work_of_separation_J_per_m2": 3.79, "shortest_distance_across_A": 1.92, "interface_dipole_eV": -2.52}, "standard_errors": {"electron_barrier_eV": 0.43, "hole_barrier_eV": 0.43, "interface_dipole_eV": 0.43}, "definitions": {"electron_barrier_eV": "The substrate's conduction edge less the Fermi level.", "hole_barrier_eV": "The Fermi level less the substrate's valence edge.", "work_of_separation_J_per_m2": "The energy to part the interface into two relaxed slabs, with the film still strained.", "shortest_distance_across_A": "The shortest distance between an atom of the substrate and one of the film.", "interface_dipole_eV": "How far joining raises the film's levels against the substrate's, from where a common vacuum level puts them.", "standard_errors": "Rough allowances for tied endings, a field in a slab, charge in r²SCAN's bands or a semimetal's gap on the k-mesh. They aren't statistical, and leave out the method's own error."}, "search": ["the learned potential PET-MAD, with D3's dispersion, relaxed 32 placings of 2 pairs of endings, and has a work of separation of 3.75 J/m² for this one", "SnO₂ ends, before relaxing and in one cell of its face, in O, Sn at 0.9 Å, O at 1.8 Å, O at 2.4 Å", "Hf₃Ge₂ ends, before relaxing and in one cell of its face, in Hf, HfGe at 1.1 Å, HfGe at 2.5 Å"], "other_endings": ["in the same DFT with Hf₃Ge₂ ending in HfGe, HfGe at 1.6 Å, Hf at 2.6 Å, which ranks 1.18 J/m² behind: electron barrier −0.32 eV, hole barrier 3.17 eV, dipole −1.94 eV and work of separation 2.62 J/m², with a bare work function of 4.17 eV for Hf₃Ge₂ and Hf–O nearest across (its joined cell's furthest atom, of O, moved 2.92 Å; less sure, for charge in r²SCAN's own bands, a negative barrier, a rearranged joined cell and the start of a reaction or of mixing)"], "bonding": "shortest distance across 1.92 Å (Hf–O, the film's atom first); contacts within 1.17 times their covalent radii and 0.7 Å of both atoms' shortest: Hf–O 14.4 per nm² at 1.92–2.20 Å", "structure": {"cell_A": [[-6.41, 4.752, 0.0], [-3.205, -9.504, 0.0], [0.0, 0.0, 48.0]], "symbols": "O Sn O O Sn O O Sn O O Sn O O Sn O O Sn O O Sn O O Sn O O Sn O O Sn O O Sn O O Sn O O Sn O O Sn O O Sn O O Sn O O Sn O O Sn O O Sn O O Sn O O Sn O O Sn O O Sn O O Sn O O Sn O O Sn O O Sn O O Sn O O Sn O O Sn O O Sn O O Sn O O Sn O O Sn O O Sn O O Sn O O Sn O O Sn O O Sn O O Sn O Ge Hf Hf Ge Hf Ge Hf Hf Ge Hf Ge Hf Hf Ge Hf Ge Hf Hf Ge Hf Ge Hf Hf Ge Hf Ge Hf Hf Ge Hf Ge Hf Hf Ge Hf Ge Hf Hf Ge Hf Ge Hf Hf Ge Hf Ge Hf Hf Ge Hf Ge Hf Hf Ge Hf Ge Hf Hf Ge Hf", "substrate_atoms": 120, "positions_from_the_learned_potential_A": [[-6.41, -3.03, 7.24], [-4.81, -2.43, 8.27], [-6.41, -1.33, 9.13], [-4.81, -3.78, 9.79], [-6.41, -4.75, 10.68], [-4.81, -0.93, 11.58], [-6.41, -3.3, 12.14], [-4.81, -2.38, 13.05], [-6.41, -1.45, 13.97], [-4.81, -3.83, 14.5], [-6.41, -4.75, 15.42], [-4.81, -0.92, 16.35], [-6.41, -3.3, 16.88], [-4.81, -2.38, 17.8], [-6.41, -1.45, 18.72], [-4.81, -3.83, 19.25], [-6.41, -4.75, 20.18], [-4.81, -0.9, 21.12], [-6.42, -3.27, 21.59], [-4.83, -2.39, 22.51], [-6.39, -1.47, 23.52], [-4.83, -3.89, 23.96], [-6.31, -4.86, 25.01], [-4.55, -0.71, 26.38], [-6.41, 1.73, 7.24], [-4.81, 2.32, 8.27], [-6.41, 3.43, 9.13], [-4.81, 0.97, 9.79], [-6.41, 0.01, 10.68], [-8.01, -5.68, 11.58], [-6.41, 1.45, 12.14], [-4.81, 2.38, 13.05], [-6.41, 3.3, 13.97], [-4.81, 0.92, 14.5], [-6.41, 0.0, 15.42], [-8.01, -5.68, 16.35], [-6.41, 1.45, 16.88], [-4.81, 2.38, 17.8], [-6.41, 3.3, 18.72], [-4.81, 0.92, 19.25], [-6.41, 0.0, 20.18], [-8.01, -5.65, 21.16], [-6.38, 1.43, 21.64], [-4.8, 2.33, 22.56], [-6.4, 3.23, 23.51], [-4.84, 1.0, 24.27], [-6.54, -0.04, 25.05], [-2.37, 0.8, 26.78], [-3.21, -3.03, 7.24], [-1.6, -2.43, 8.27], [-3.2, -1.33, 9.13], [-1.6, -3.78, 9.79], [-3.21, -4.75, 10.68], [-1.6, -0.93, 11.58], [-3.2, -3.3, 12.14], [-1.6, -2.38, 13.05], [-3.2, -1.45, 13.97], [-1.6, -3.83, 14.5], [-3.2, -4.75, 15.42], [-1.6, -0.92, 16.35], [-3.2, -3.3, 16.88], [-1.6, -2.38, 17.8], [-3.2, -1.45, 18.72], [-1.6, -3.83, 19.25], [-3.2, -4.75, 20.18], [-1.6, -0.91, 21.12], [-3.23, -3.29, 21.61], [-1.6, -2.4, 22.49], [-3.24, -1.48, 23.48], [-1.58, -3.84, 23.87], [-3.19, -4.62, 24.94], [-2.24, -1.72, 25.98], [-3.21, 1.73, 7.24], [-4.81, -7.18, 8.27], [-6.41, -6.08, 9.13], [-1.6, 0.97, 9.79], [-3.21, 0.01, 10.68], [-4.81, -5.68, 11.58], [-3.2, 1.45, 12.14], [-4.81, -7.13, 13.05], [-6.41, -6.2, 13.97], [-1.6, 0.92, 14.5], [-3.2, 0.0, 15.42], [-4.81, -5.68, 16.35], [-3.2, 1.45, 16.88], [-4.81, -7.13, 17.8], [-6.41, -6.2, 18.72], [-1.6, 0.92, 19.25], [-3.2, 0.0, 20.18], [-4.82, -5.63, 21.18], [-3.19, 1.4, 21.73], [-4.78, -7.11, 22.59], [-6.42, -6.28, 23.57], [-1.57, 0.85, 24.05], [-3.2, -0.03, 24.89], [-4.65, -6.17, 25.77], [-3.21, -7.78, 7.24], [-8.01, -2.43, 8.27], [-3.2, -6.08, 9.13], [-8.01, -3.78, 9.79], [-3.21, -9.5, 10.68], [-8.01, -0.93, 11.58], [-3.2, -8.05, 12.14], [-8.01, -2.38, 13.05], [-3.2, -6.2, 13.97], [-8.01, -3.83, 14.5], [0.0, 0.0, 15.42], [-8.01, -0.92, 16.35], [-3.2, -8.05, 16.88], [-8.01, -2.38, 17.8], [-3.2, -6.2, 18.72], [-8.01, -3.83, 19.25], [0.0, 0.0, 20.18], [-8.02, -0.87, 21.13], [-3.21, -8.05, 21.66], [-8.01, -2.34, 22.53], [-3.15, -6.22, 23.56], [-7.95, -3.86, 23.91], [-9.49, -4.76, 24.8], [-8.53, -2.3, 27.01], [-5.68, -0.06, 40.76], [-1.73, -3.9, 40.34], [-6.64, -2.12, 39.32], [-0.85, -1.68, 39.14], [-6.08, 0.73, 38.08], [-4.9, -1.61, 37.18], [-2.34, -2.71, 36.95], [-7.14, -1.13, 35.73], [-6.5, 1.56, 35.48], [-4.47, -2.44, 34.53], [-5.65, -0.11, 33.58], [-1.8, -3.75, 33.34], [-6.6, -2.15, 32.1], [-0.87, -1.7, 31.93], [-6.1, 0.69, 30.94], [-4.93, -1.55, 29.79], [-2.31, -2.64, 29.78], [-7.36, -1.14, 28.38], [-6.47, 1.5, 28.3], [-3.79, -2.45, 27.06], [-2.48, -6.4, 40.76], [-4.94, -5.48, 40.34], [-3.44, -8.46, 39.32], [-4.05, -3.26, 39.14], [-2.88, -5.6, 38.08], [-8.11, -3.19, 37.18], [-5.54, -4.29, 36.95], [-3.94, -7.47, 35.73], [-3.3, -4.77, 35.48], [-7.68, -4.03, 34.53], [-2.45, -6.45, 33.58], [-5.01, -5.34, 33.34], [-3.4, -8.54, 32.2], [-4.06, -3.26, 31.88], [-2.92, -5.64, 30.96], [-8.22, -3.18, 30.02], [-5.61, -4.2, 29.7], [-4.23, -7.08, 27.37], [-3.33, -4.72, 28.47], [-7.92, -4.15, 27.4], [-2.48, 1.52, 40.76], [-4.94, 2.44, 40.34], [-3.44, -0.54, 39.32], [-7.26, -4.85, 39.14], [-6.08, -7.19, 38.08], [-1.7, -0.02, 37.18], [-5.54, 3.63, 36.95], [-3.94, 0.45, 35.73], [-6.5, -6.36, 35.48], [-1.27, -0.86, 34.53], [-2.45, 1.47, 33.58], [-5.01, 2.58, 33.34], [-3.43, -0.58, 32.08], [-7.23, -4.84, 31.91], [-6.01, -7.17, 30.96], [-1.61, 0.12, 29.95], [-5.54, 3.56, 29.88], [-3.85, 0.51, 28.33], [-6.58, -6.32, 28.44], [-1.12, -0.86, 27.44]], "relaxed_positions_A": [[-6.41, -3.03, 7.24], [-4.81, -2.43, 8.27], [-6.41, -1.33, 9.13], [-4.81, -3.78, 9.79], [-6.41, -4.75, 10.68], [-4.81, -0.93, 11.58], [-6.41, -3.3, 12.14], [-4.81, -2.38, 13.05], [-6.41, -1.45, 13.97], [-4.81, -3.83, 14.5], [-6.41, -4.75, 15.42], [-4.81, -0.92, 16.35], [-6.41, -3.3, 16.88], [-4.81, -2.38, 17.8], [-6.41, -1.45, 18.72], [-4.81, -3.83, 19.25], [-6.41, -4.75, 20.18], [-4.81, -0.9, 21.11], [-6.42, -3.26, 21.57], [-4.83, -2.4, 22.52], [-6.37, -1.47, 23.51], [-4.86, -3.89, 23.96], [-6.31, -4.88, 25.05], [-4.51, -0.59, 26.6], [-6.41, 1.73, 7.24], [-4.81, 2.32, 8.27], [-6.41, 3.43, 9.13], [-4.81, 0.97, 9.79], [-6.41, 0.01, 10.68], [-8.01, -5.68, 11.58], [-6.41, 1.45, 12.14], [-4.81, 2.38, 13.05], [-6.41, 3.3, 13.97], [-4.81, 0.92, 14.5], [-6.41, 0.0, 15.42], [-8.01, -5.68, 16.35], [-6.41, 1.45, 16.88], [-4.81, 2.38, 17.8], [-6.41, 3.3, 18.72], [-4.81, 0.92, 19.25], [-6.41, 0.0, 20.18], [-8.0, -5.68, 21.13], [-6.37, 1.46, 21.61], [-4.78, 2.32, 22.55], [-6.39, 3.24, 23.49], [-4.8, 0.95, 24.22], [-6.51, -0.02, 25.03], [-2.35, 0.83, 26.83], [-3.21, -3.03, 7.24], [-1.6, -2.43, 8.27], [-3.2, -1.33, 9.13], [-1.6, -3.78, 9.79], [-3.21, -4.75, 10.68], [-1.6, -0.93, 11.58], [-3.2, -3.3, 12.14], [-1.6, -2.38, 13.05], [-3.2, -1.45, 13.97], [-1.6, -3.83, 14.5], [-3.2, -4.75, 15.42], [-1.6, -0.92, 16.35], [-3.2, -3.3, 16.88], [-1.6, -2.38, 17.8], [-3.2, -1.45, 18.72], [-1.6, -3.83, 19.25], [-3.2, -4.75, 20.18], [-1.6, -0.92, 21.11], [-3.22, -3.28, 21.6], [-1.61, -2.39, 22.51], [-3.25, -1.45, 23.47], [-1.56, -3.87, 23.84], [-3.19, -4.64, 24.96], [-2.24, -1.68, 25.94], [-3.21, 1.73, 7.24], [-4.81, -7.18, 8.27], [-6.41, -6.08, 9.13], [-1.6, 0.97, 9.79], [-3.21, 0.01, 10.68], [-4.81, -5.68, 11.58], [-3.2, 1.45, 12.14], [-4.81, -7.13, 13.05], [-6.41, -6.2, 13.97], [-1.6, 0.92, 14.5], [-3.2, 0.0, 15.42], [-4.81, -5.68, 16.35], [-3.2, 1.45, 16.88], [-4.81, -7.13, 17.8], [-6.41, -6.2, 18.72], [-1.6, 0.92, 19.25], [-3.2, 0.0, 20.18], [-4.81, -5.66, 21.13], [-3.17, 1.41, 21.69], [-4.77, -7.11, 22.59], [-6.41, -6.3, 23.56], [-1.56, 0.83, 24.04], [-3.17, -0.02, 24.93], [-4.63, -6.18, 25.76], [-3.21, -7.78, 7.24], [-8.01, -2.43, 8.27], [-3.2, -6.08, 9.13], [-8.01, -3.78, 9.79], [-3.21, -9.5, 10.68], [-8.01, -0.93, 11.58], [-3.2, -8.05, 12.14], [-8.01, -2.38, 13.05], [-3.2, -6.2, 13.97], [-8.01, -3.83, 14.5], [0.0, 0.0, 15.42], [-8.01, -0.92, 16.35], [-3.2, -8.05, 16.88], [-8.01, -2.38, 17.8], [-3.2, -6.2, 18.72], [-8.01, -3.83, 19.25], [0.0, 0.0, 20.18], [-8.01, -0.9, 21.1], [-3.21, -8.05, 21.64], [-7.99, -2.34, 22.54], [-3.16, -6.2, 23.52], [-7.94, -3.83, 23.91], [-9.46, -4.76, 24.81], [-8.47, -2.27, 26.98], [-5.75, 0.02, 40.8], [-1.79, -3.82, 40.37], [-6.7, -2.04, 39.36], [-0.91, -1.6, 39.17], [-6.14, 0.81, 38.11], [-4.96, -1.53, 37.22], [-2.4, -2.63, 36.98], [-7.21, -1.05, 35.76], [-6.57, 1.64, 35.52], [-4.54, -2.36, 34.57], [-5.71, -0.03, 33.62], [-1.87, -3.67, 33.37], [-6.67, -2.06, 32.15], [-0.93, -1.62, 31.94], [-6.15, 0.77, 30.97], [-4.99, -1.48, 29.88], [-2.38, -2.56, 29.8], [-7.39, -1.14, 28.39], [-6.56, 1.53, 28.33], [-3.79, -2.45, 27.07], [-2.54, -6.32, 40.8], [-5.0, -5.4, 40.37], [-3.5, -8.38, 39.36], [-4.11, -3.18, 39.17], [-2.94, -5.52, 38.11], [-8.17, -3.11, 37.22], [-5.61, -4.21, 36.98], [-4.0, -7.39, 35.76], [-3.36, -4.69, 35.52], [-7.74, -3.95, 34.57], [-2.51, -6.37, 33.62], [-5.07, -5.26, 33.37], [-3.46, -8.45, 32.25], [-4.12, -3.19, 31.9], [-2.96, -5.58, 31.0], [-8.34, -3.13, 30.01], [-5.65, -4.14, 29.73], [-4.22, -7.05, 27.42], [-3.37, -4.69, 28.52], [-7.9, -4.12, 27.38], [-2.54, 1.6, 40.8], [-5.0, 2.52, 40.37], [-3.5, -0.46, 39.36], [-7.32, -4.77, 39.17], [-6.14, -7.11, 38.11], [-1.76, 0.06, 37.22], [-5.61, 3.71, 36.98], [-4.0, 0.53, 35.76], [-6.57, -6.28, 35.52], [-1.33, -0.78, 34.57], [-2.51, 1.55, 33.62], [-5.07, 2.66, 33.37], [-3.49, -0.48, 32.13], [-7.3, -4.76, 31.92], [-6.11, -7.1, 30.98], [-1.66, 0.22, 29.98], [-5.61, 3.62, 29.88], [-3.92, 0.55, 28.33], [-6.63, -6.27, 28.42], [-1.17, -0.83, 27.47]], "largest_force_eV_per_A": 0.076}, "notes_on_the_results": {"warnings": ["The Fermi level has reached r²SCAN's own conduction band, whose carriers hold it back, so the barriers are less sure. The edges are read just behind the relaxed atoms.", "A negative barrier's size isn't reliable, since the edges were corrected after the charge had settled, and the k-mesh misses the band's extremum. It means that there is little or no barrier, and that the other is about the gap.", "The joined cell has rearranged, moving an atom of O in SnO₂ by 4.0 Å and an atom of Hf in Hf₃Ge₂ by 1.2 Å, and another search could end elsewhere.", "The crystals have begun to react or mix, and the values include that. These atoms have lost at least half of their shortest bonds to their own crystal, and are bonded to the other: 3 O of SnO₂ (from Sn to Hf)."]}, "run_times": ["structure search with the learned potential PET-MAD and D3 (180 atoms): 476 s on 16 vCPUs (AMD EPYC).", "r²SCAN+rVV10 potentials and edges of a bulk crystal in our DFT code (6 atoms): 6 s on 16 vCPUs (Intel Xeon).", "HSE06 band edges of a bulk crystal in our DFT code (6 atoms): 5 s on 16 vCPUs (AMD EPYC).", "r²SCAN+rVV10 relaxation of a slab in our DFT code, 6 runs (60 to 180 atoms): 85 to 3,151 s each on 16 vCPUs (AMD EPYC, Intel Xeon).", "r²SCAN+rVV10 single point of a slab in our DFT code, 2 runs (180 atoms): 278 to 306 s each on 60 vCPUs (AMD EPYC).", "r²SCAN+rVV10 single point of a slab in our DFT code, 3 runs (60 to 120 atoms): 94 to 198 s each on 16 vCPUs (Intel Xeon)."]}